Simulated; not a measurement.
{"film": "amorphous In–Ga oxide (In:Ga = 2:1)", "defect": "one added O", "series": "Added O atoms in amorphous In–Ga oxide (In:Ga = 2:1), from site to site", "method": "Plane-wave PAW DFT in our DFT code, at the one k-point (¼, ¼, ¼) and at the film's own fixed lattice. r²SCAN found the structures, with the middle of a smooth cutoff at 330 eV in the searches and then at 540 eV. HSE06, DD-PBE0 and HISS are single points at those structures, at 510 eV. DD-PBE0 has 1/ε∞ = 0.259 of exact exchange, by the film's calculated ε∞, and HISS is a double range-separated hybrid. An even number of electrons was relaxed without spin, and then tested for a lower magnetic state in r²SCAN, but in the hybrids only at a peroxide's saddles with a narrow gap. \"HSE06, relaxed\" is no single point, but has each structure converged again in HSE06. At each charge DFT relaxed starting structures about the site. Where a first round of those gave a form of the wanted sort, with an even number of electrons, a learned potential proposed more. The lowest form of that sort was taken, which needn't be the lowest in the cell. Where hops were searched, it then settled, step by step, into any lower minimum that it reaches with its charge kept, either over less than 0.2 eV or, if that minimum is no hop away, by a way no higher than its lowest hop. The film wasn't annealed about it. At −2 the added O is an oxide ion like the rest, and is taken to be the one that is left over when all O are matched to the perfect film's sites by the least movement. At 0 two O are bonded, as a peroxide. The first starts lay within about 3.5 Å of the chosen O, and were followed wherever they relaxed to. The charge −1, which has one hole within 4.2 Å of the added O, was searched from their forms. A single hole counts as trapped if two atoms have at least 0.45 of its spin in r²SCAN, by Hirshfeld's moments. r²SCAN tends to spread a hole, and to distort the film too little about it. It may find none where a hybrid would, and the hybrids' single points may bind one too weakly. That, or a missed form, would make the correlation energy U too low. So a hole was also relaxed in HSE06 directly, with the metals pushed back from one O near the defect, and the spin set there. It began from r²SCAN's lowest minimum, or from the form with no hole, and r²SCAN's starts may include its result. In \"HSE06, relaxed\", levels and comparisons between sites take the lower of the two forms, unless that hole went over 4.2 Å away. Where it's over 0.1 eV the lower, those comparisons leave out the other methods' values that involve this charge, as a film's means always do. They leave out those values in every method where HSE06's hole didn't stay at the defect, and r²SCAN's lies over 0.2 eV above one that spread or went elsewhere. A hop moves the defect by over 1.5 Å, or changes which anions are bonded to each other. It keeps its charge all the way, and in r²SCAN has a barrier back of at least 0.15 eV. Ways on which the charge leaves for a band weren't aimed at, and don't count. An oxide ion often moves by pushing on the next, so any O within 3 Å of it may make that move. But where the spare's own place moves no more than 1.5 Å, it's called a rearrangement, and isn't ranked among the ion's hops. A peroxide's paths were searched without spin, so a lower one on which its two holes part would be missed. A hop's barrier is r²SCAN's highest saddle over the start, with no zero-point energy or correction for images. Where it has several, those within 0.1 eV of that one were tested too, and some lower ones, as where its prefactor is large. So was every saddle at which a peroxide's bond is over 1.6 Å long, or shared with a third O, as the hybrids raise those. Its rate adds the waiting time over any of them that lengthens the wait by a quarter or more in some method. An untested one may still be the slowest. A rate is along that one way, and counts no time in any minimum but the start. A hop's end may fall further. A single hop may be undone, so these aren't the activation energies of diffusion. Climbing-image nudged elastic bands (NEBs) ran towards the likeliest neighbouring minima. A saddle was sought at each hump, and any that converged was relaxed down both sides, until saddles, or NEBs with no hump, joined the two ends, or a few rounds had run. The lowest hops found are given, with each sort of end in turn. Rates are from harmonic transition-state theory with quantum modes and no thermal expansion, times Skodje and Truhlar's tunnelling factor for a parabolic barrier. A prefactor is one saddle's rate divided by exp(−barrier/kT), so it includes the zero-point energy, which the barrier leaves out. Every method's rate has r²SCAN's prefactor, in which any other mode within 15 cm⁻¹ of zero counts as 15. The modes are the whole cell's, at the lower cutoff. Structures and charges are r²SCAN's. A way that was still unjoined after a few rounds of NEBs was dropped, unless those put it under every joined hop, in which case more were run. In, Ga and Zn count as bonded to O, F or N within 2.65, 2.35 and 2.5 Å, and to Cl within 0.35 more. Two anions are bonded within 2.1 Å, or 2.3 with Cl. A metal's count of O leaves out an added O₂. Its bond to O is broken or made if it passes that length by 0.15 Å on both sides.", "film's_making": "The film is modelled by 8 cubic, periodic and stoichiometric cells of 180 atoms, with no surface and no hydrogen of their own. A learned potential cooled each from a melt, at 10 K/ps from 1,900 to 700 K, at no pressure. r²SCAN relaxed the cells to zero pressure, though a cube keeps a shear stress of about 1 GPa, and aged them: it put a vacancy (neutral, and +2) or a proton at each O, or a hydride beside each metal atom, relaxed, undid that and relaxed again, and kept any form that was over 0.04 eV lower with no O–O or metal–metal bond. A wider search can still find lower ones. A sputtered or ALD film isn't made so, and its structure may differ.", "known_errors": "At 14 sites of seven such defects in two compositions, r²SCAN's search was repeated with about twice the starts and paths. Two, of F and Cl in an O's place, found lower starts and hadn't ended. Of the others' 14 lowest barriers, eight stayed within 0.05 eV, and six fell, by 3 to 23%, so a lower hop is often missed. Converged again in cells four times as large, in r²SCAN at the lower cutoff, 13 barriers moved by 0.06 eV (root mean square; 4% of their mean), and one of them by about 20%. Another, which moves 26 atoms, didn't converge there. At the same structures, 94 r²SCAN barriers, none of them O₂'s, differed in VASP by 0.05 eV (root mean square; 4% of their mean), and the oxide ion's by 9%. Against the RPA at the same structures, 131 barriers of F, Cl, N₂ and the oxide ion differed by 8% in r²SCAN, 4% in HSE06, 5% in DD-PBE0 and 14% in HISS (root mean squares, over their mean of 1.3 eV). But 31 of a peroxide were on average 5% under the RPA's in r²SCAN, and 28% over it in HSE06, 33% in DD-PBE0 and 55% in HISS. These defects' prefactors weren't tested, and nor was the harmonic approximation.", "lab_check": "We know of no measured barrier or rate that is surely this defect's, so these values are unchecked.", "cell": {"atoms": "In48 Ga24 O108", "side_Å": 13.25, "film's_density_g/cm³": 6.44}, "site": "cell 1, site 125, an O that was chosen at random, apart from its cell's others", "charges": [{"charge": "−2", "start": {"it_is": "an oxide ion", "its_anions": [{"atom": "O", "its_metals_(and_how_many_O_each_has)": "Ga at 1.93 Å (5 O), In at 2.21 Å (7 O), In at 2.22 Å (6 O), In at 2.52 Å (7 O)", "Bader_charge_e": -1.32}]}, "other_charges'_lowest_forms,_with_electrons_at_the_conduction_edge": {"0": {"away_Å": 3.5, "over_this_start,_with_that_move_but_no_barrier_eV": {"r²SCAN": 0.75, "HSE06": 0.91, "DD-PBE0": 1.58, "HISS": 1.62, "HSE06, relaxed": 1.0}}, "−1": {"away_Å": 0.1, "over_this_start,_with_that_move_but_no_barrier_eV": {"r²SCAN": 0.9, "HSE06": 1.19, "DD-PBE0": 1.53, "HISS": 1.67, "HSE06, relaxed": 1.22}}}, "search": "22 relaxations at neighbouring places, 13 NEBs and 13 saddles, some of which may be the same", "hops": [{"hop": "the spare oxide ion moves on", "the_spare's_place_moves,_whichever_O_takes_it,_by_Å": 4.59, "saddles_on_the_way": 1, "film's_change": {"furthest_move": "O by 1.97 Å", "move_over_0.5_Å": "12 O, 4 In and 1 Ga", "bonds_broken": "7 In–O and 3 Ga–O", "bonds_made": "8 In–O and 1 Ga–O"}, "saddle": {"its_unstable_mode_moves_most": "O", "moving_O's_metals": "Ga at 1.85 Å (5 O), In at 2.13 Å (6 O), In at 2.52 Å (6 O), In at 2.52 Å (6 O)", "atoms_within_3.5_Å_of_the_moving_O_xyz": "O 0.00 0.00 0.00; Ga -1.47 0.71 0.87; In 0.15 0.13 -2.13; In 1.47 2.01 0.40; In 0.63 -1.50 1.93; O -1.19 -0.53 2.33; O -0.47 2.67 0.04; O 2.40 -0.84 1.06; O 2.28 0.87 -1.29; O 1.54 -1.68 -1.83; Ga 2.73 -0.89 -0.70; O -3.04 0.07 0.02; O -1.55 1.36 -2.37; O 1.28 1.64 2.43; O 0.09 -3.39 0.46", "imaginary_wavenumber_cm⁻¹": 50}, "end": {"it_is": "an oxide ion", "its_anions": [{"atom": "O", "its_metals_(and_how_many_O_each_has)": "Ga at 1.89 Å (5 O), Ga at 2.12 Å (5 O), In at 2.26 Å (6 O), In at 2.29 Å (5 O)", "Bader_charge_e": -1.31}]}, "end_over_the_start_eV": {"r²SCAN": 0.24, "HSE06": 0.22, "DD-PBE0": 0.22, "HISS": 0.15, "HSE06, relaxed": 0.24}, "barrier_eV": {"r²SCAN": 0.66, "HSE06": 0.67, "DD-PBE0": 0.68, "HISS": 0.72, "HSE06, relaxed": 0.66}, "barrier's_range_across_methods": {"eV": 0.06, "percent_of_their_mean": 9}, "zero-point_change_eV": -0.01, "rates": {"100 °C": {"prefactor_THz": 22.0, "log10_of_the_rate_per_second": {"r²SCAN": 4.5, "HSE06": 4.2, "DD-PBE0": 4.2, "HISS": 3.7, "HSE06, relaxed": 4.4}, "range_in_decades": 0.8}, "250 °C": {"prefactor_THz": 23.0, "log10_of_the_rate_per_second": {"r²SCAN": 7.0, "HSE06": 6.9, "DD-PBE0": 6.8, "HISS": 6.5, "HSE06, relaxed": 7.0}, "range_in_decades": 0.6}, "400 °C": {"prefactor_THz": 23.0, "log10_of_the_rate_per_second": {"r²SCAN": 8.4, "HSE06": 8.3, "DD-PBE0": 8.3, "HISS": 8.0, "HSE06, relaxed": 8.4}, "range_in_decades": 0.4}}, "notes": ["Much of the cell rearranges on the way, so its barrier and prefactor may depend strongly on the cell's size."]}, {"hop": "the spare oxide ion moves on", "the_spare's_place_moves,_whichever_O_takes_it,_by_Å": 4.54, "saddles_on_the_way": 1, "film's_change": {"furthest_move": "O by 2.07 Å", "move_over_0.5_Å": "5 O", "bonds_broken": "3 In–O and 2 Ga–O", "bonds_made": "2 In–O and 3 Ga–O"}, "saddle": {"its_unstable_mode_moves_most": "O", "moving_O's_metals": "In at 2.15 Å (6 O), In at 2.18 Å (6 O), In at 2.34 Å (7 O)", "atoms_within_3.5_Å_of_the_moving_O_xyz": "O 0.00 0.00 0.00; In -0.90 -1.75 -0.86; In -0.17 1.50 -1.57; In 0.43 -0.42 2.27; Ga 2.35 0.36 -0.27; O 2.02 0.75 1.49; O -0.22 -2.40 1.09; O -1.02 -0.27 -2.57; O 1.99 -0.18 -1.95; O -0.52 2.77 0.28; Ga -1.74 1.96 1.40; O 1.98 2.18 -0.83; O -1.36 0.66 2.67; O -2.97 -1.33 -0.97", "imaginary_wavenumber_cm⁻¹": 105}, "end": {"it_is": "an oxide ion", "its_anions": [{"atom": "O", "its_metals_(and_how_many_O_each_has)": "Ga at 1.91 Å (6 O), Ga at 1.92 Å (5 O), In at 2.08 Å (6 O)", "Bader_charge_e": -1.31}]}, "end_over_the_start_eV": {"r²SCAN": -0.13, "HSE06": -0.18, "DD-PBE0": -0.18, "HISS": -0.15, "HSE06, relaxed": -0.18}, "barrier_eV": {"r²SCAN": 0.75, "HSE06": 0.75, "DD-PBE0": 0.76, "HISS": 0.83, "HSE06, relaxed": 0.75}, "barrier's_range_across_methods": {"eV": 0.09, "percent_of_their_mean": 11}, "zero-point_change_eV": -0.01, "rates": {"100 °C": {"prefactor_THz": 13.0, "log10_of_the_rate_per_second": {"r²SCAN": 3.0, "HSE06": 2.9, "DD-PBE0": 2.9, "HISS": 1.8, "HSE06, relaxed": 2.9}, "range_in_decades": 1.2}, "250 °C": {"prefactor_THz": 13.0, "log10_of_the_rate_per_second": {"r²SCAN": 5.9, "HSE06": 5.8, "DD-PBE0": 5.8, "HISS": 5.1, "HSE06, relaxed": 5.8}, "range_in_decades": 0.8}, "400 °C": {"prefactor_THz": 13.0, "log10_of_the_rate_per_second": {"r²SCAN": 7.5, "HSE06": 7.5, "DD-PBE0": 7.4, "HISS": 6.9, "HSE06, relaxed": 7.5}, "range_in_decades": 0.7}}}], "barriers_of_the_other_hops_that_were_found,_in_r²SCAN_at_the_lower_cutoff_eV": [0.99, 1.61, 1.93], "notes": ["r²SCAN's search also met a minimum 0.13 eV under the start, with the defect 4.5 Å away and 5 of the atoms moved by over 0.5 Å."]}, {"charge": "0", "start": {"it_is": "a peroxide ion", "bonds": ["O–O at 1.480 Å"], "its_anions": [{"atom": "O", "its_metals_(and_how_many_O_each_has)": "Ga at 2.03 Å (5 O), In at 2.17 Å (6 O), In at 2.58 Å (7 O)", "Bader_charge_e": -0.74}, {"atom": "O", "its_metals_(and_how_many_O_each_has)": "Ga at 2.13 Å (5 O), In at 2.23 Å (7 O)", "Bader_charge_e": -0.7}]}, "other_charges'_lowest_forms,_with_electrons_at_the_conduction_edge": {"−1": {"away_Å": 3.6, "over_this_start,_with_that_move_but_no_barrier_eV": {"r²SCAN": 0.15, "HSE06": 0.28, "DD-PBE0": -0.05, "HISS": 0.06, "HSE06, relaxed": 0.22}}, "−2": {"away_Å": 3.5, "over_this_start,_with_that_move_but_no_barrier_eV": {"r²SCAN": -0.75, "HSE06": -0.91, "DD-PBE0": -1.58, "HISS": -1.62, "HSE06, relaxed": -1.0}}}, "search": "36 relaxations at neighbouring places, 24 NEBs and 31 saddles, some of which may be the same", "hops": [{"hop": "the O–O bond passes to another pair of O", "saddles_on_the_way": 1, "film's_change": {"furthest_move": "O by 1.87 Å", "move_over_0.5_Å": "2 O", "bonds_broken": "2 In–O and 1 Ga–O", "bonds_made": "1 In–O and 1 Ga–O"}, "saddle": {"its_unstable_mode_moves_most": "O", "bonds": ["O–O at 1.766 Å", "O–O at 2.094 Å"], "its_anions": [{"atom": "O", "its_metals_(and_how_many_O_each_has)": "Ga at 1.92 Å (4 O), Ga at 2.10 Å (5 O), In at 2.20 Å (5 O)", "Bader_charge_e": -0.94}, {"atom": "O", "its_metals_(and_how_many_O_each_has)": "Ga at 1.98 Å (5 O), In at 2.16 Å (6 O), In at 2.17 Å (7 O)", "Bader_charge_e": -1.14}, {"atom": "O", "its_metals_(and_how_many_O_each_has)": "Ga at 1.88 Å (5 O)", "Bader_charge_e": -0.66}], "moving_O's_metals": "Ga at 1.88 Å (5 O)", "atoms_within_3.5_Å_of_the_moving_O_xyz": "O 0.00 0.00 0.00; O -0.60 -0.44 1.60; Ga -1.15 1.34 0.64; O 0.95 1.21 -1.42; Ga 1.05 0.27 2.29; O 2.43 0.63 1.14; In 2.65 0.01 -0.88; In -0.37 -2.03 -1.97; O -0.13 -2.92 -0.05; O -2.16 1.79 -0.86; O -0.08 2.88 0.62; O 1.71 -1.77 -1.68; In -1.28 -2.53 1.59; O -0.98 -0.48 -3.14; Ga 1.24 3.04 -0.73; In -0.55 1.61 -2.94", "imaginary_wavenumber_cm⁻¹": 302}, "end": {"it_is": "a peroxide ion", "bonds": ["O–O at 1.479 Å"], "its_anions": [{"atom": "O", "its_metals_(and_how_many_O_each_has)": "Ga at 1.90 Å (4 O), In at 2.19 Å (5 O)", "Bader_charge_e": -0.75}, {"atom": "O", "its_metals_(and_how_many_O_each_has)": "Ga at 1.83 Å (4 O)", "Bader_charge_e": -0.67}]}, "end_over_the_start_eV": {"r²SCAN": 0.96, "HSE06": 1.06, "DD-PBE0": 1.08, "HISS": 1.26, "HSE06, relaxed": 1.05}, "barrier_eV": {"r²SCAN": 1.37, "HSE06": 1.83, "DD-PBE0": 1.87, "HISS": 2.32, "HSE06, relaxed": 1.83}, "barrier's_range_across_methods": {"eV": 0.95, "percent_of_their_mean": 52}, "zero-point_change_eV": -0.11, "rates": {"100 °C": {"prefactor_THz": 860.0, "log10_of_the_rate_per_second": {"r²SCAN": -3.6, "HSE06": -9.7, "DD-PBE0": -10.3, "HISS": -16.4, "HSE06, relaxed": -9.7}, "range_in_decades": 12.8}, "250 °C": {"prefactor_THz": 530.0, "log10_of_the_rate_per_second": {"r²SCAN": 1.5, "HSE06": -2.9, "DD-PBE0": -3.3, "HISS": -7.6, "HSE06, relaxed": -2.9}, "range_in_decades": 9.2}, "400 °C": {"prefactor_THz": 420.0, "log10_of_the_rate_per_second": {"r²SCAN": 4.4, "HSE06": 0.9, "DD-PBE0": 0.6, "HISS": -2.8, "HSE06, relaxed": 0.9}, "range_in_decades": 7.1}}}], "barriers_of_the_other_hops_that_were_found,_in_r²SCAN_at_the_lower_cutoff_eV": [1.38, 1.57, 1.62, 1.75, 2.11], "notes": ["In r²SCAN, HSE06, DD-PBE0, HISS and relaxed HSE06, another charge's lowest form lies under the top of every hop that was found, so it may sooner change its charge in a film that has free electrons. Doing so in place may take more."]}], "note_on_the_runs": "A run of rough relaxations has up to four, with the time of all and the steps of the longest.", "run_times": ["rough r²SCAN relaxations of a search, in our DFT code, 15 runs (181 atoms): 345 to 4,615 s each on 4 vCPUs (AMD EPYC, AMD EPYC 9755, Intel Xeon).", "rough r²SCAN bands, with their saddles and descents, in our DFT code, 37 runs (181 atoms): 336 to 5,298 s each on 4 vCPUs (AMD EPYC, AMD EPYC 9755, Intel Xeon).", "r²SCAN saddle search and single point, in our DFT code, 3 runs (181 atoms): 248 to 563 s each on 8 vCPUs (AMD EPYC, AMD EPYC 9755).", "single points in HSE06, DD-PBE0, HISS, with the search for lower states, in our DFT code, 6 runs (181 atoms): 39 to 45 s each on one H100.", "HSE06 saddle search and single point, in our DFT code, 3 runs (181 atoms): 31 to 39 s each on one H100.", "r²SCAN relaxation and single point, in our DFT code, 3 runs (181 atoms): 275 to 285 s each on 8 vCPUs (AMD EPYC 9755).", "HSE06 relaxation and single point, in our DFT code, 3 runs (181 atoms): 22 to 45 s each on one H100.", "the whole cell's rough r²SCAN force constants, by finite differences, in our DFT code, 5 runs (181 atoms): 202 to 243 s each on one H100."]}